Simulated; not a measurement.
{"material": "P4₂/nmc ZrO₂(101) on R-3m Bi₂Te₂Se(0001)", "family": "junctions of semiconductors and insulators", "design": {"substrate": "Bi2Te2Se", "film": "ZrO2 P4_2/nmc", "fit": 1}, "method": "One abrupt interface between two stoichiometric slabs in vacuum, at 0 K, with the film strained to the substrate. Indices are on the axes of each space group's standard setting. Each crystal was relaxed beforehand in r²SCAN+rVV10 in VASP. The learned potential PET-MAD ranked its faces and endings, and with D3 chose the arrangement, and but for magnetic metals and some other magnets set the film's thinning and inner displacements and each slab's far face, which DFT holds as they are. r²SCAN+rVV10 in our DFT code (PAW, 480 eV, dipole correction) relaxed up to 6 Å on each side of the interface, and the same atoms of each slab alone, for up to three pairs of endings. The values are those of the pair with the highest work of separation less the cost of its two cuts, which is the potential's less what the bare slabs gain in DFT. Band edges are those of the unstrained bulk crystals in HSE06, plus any spin–orbit shift, lined up by the atoms' potentials in each slab's middle, and followed to the interface along any field there. The spin–orbit shifts of Bi₂Te₂Se are HSE06's own, on that build. They're how far the whole zone's edges move, against the mean potential, when the coupling is turned on. The spin–orbit shifts of ZrO₂ are from r²SCAN in VASP.", "check_against_measurements": {"summary": "The valence offsets were compared with published measurements on 103 pairs, whatever face was measured, and the conduction offsets on 40, many of them derived from measured gaps. They were 0.91 and 0.93 eV off (root mean square). Half of the valence offsets were within 0.38 eV, but 19 missed by over 1 eV, and the worst by 3.9 eV. Sorted afterwards, those with a face that is said to be made neutral by a partly filled plane, or with a warning of a field, did no better than predicting no change, and those with a gap of over 6 eV were about 1.2 eV off. The work and the dipole are unchecked. About a fifth of the library was added after this comparison: most of its magnets, ordered alloys and semimetals, every crystal of over 24 atoms, and those with Pr, Nd or a noble gas.", "properties": {"valence offset": {"bar": "missed, with a mean error in a change of 0.92 eV, against a bar of 0.35 and 1.76 for predicting no change", "least_change_taken_as_resolved": "0.95 eV"}, "conduction offset": {"bar": "missed, with a mean error in a change of 0.70 eV, against a bar of 0.35 and 1.42 for predicting no change", "least_change_taken_as_resolved": "0.95 eV"}}}, "known_limit": "Our DFT code often warns that a k-mesh, which is shifted off Γ, lacks the crystal's symmetry. For 107 bulk crystals with that warning, the HSE06 gaps were within 0.1 eV of VASP's. Its effect on the slabs is untested.", "warnings": ["Nothing tests how far the two crystals would react in time, or whether this interface could be grown. Other faces, endings or oxygen contents can give very different values."], "caution": "Some of these results are doubtful; see the notes after them.", "substrate": {"formula": "Bi2Te2Se", "space_group": "R-3m", "lattice_lengths_A": [4.306, 4.306, 30.945], "face": "(0001)", "cells_in_the_ending": 1, "outer_planes_before_relaxing": "Te, Bi at 1.8 Å", "on_the_relaxed_bare_face": "each element's outermost atom lies at a depth of 0.0 Å for Te, 1.8 Å for Bi and 3.6 Å for Se", "hse06_gap_eV": 0.24, "r2scan_rvv10_gap_without_spin_orbit_coupling_eV": 0.54, "spin_orbit_coupling_included": true, "bare_ionisation_energy_eV": 5.41, "bare_electron_affinity_eV": 5.17}, "film": {"formula": "ZrO2", "space_group": "P4_2/nmc", "lattice_lengths_A": [3.596, 3.596, 5.201], "face": "(101)", "cells_in_the_ending": 1, "outer_planes_before_relaxing": "O₂, Zr₂ at 0.9 Å, O₂ at 1.6 Å, O₂ at 3.1 Å", "on_the_relaxed_bare_face": "each element's outermost atom lies at a depth of 0.0 Å for O and 0.9 Å for Zr", "note": "The lattice lengths are the unstrained crystal's, and the bare levels the strained film's.", "hse06_gap_eV": 5.69, "r2scan_rvv10_gap_without_spin_orbit_coupling_eV": 4.58, "spin_orbit_coupling_included": true, "bare_ionisation_energy_eV": 8.13, "bare_electron_affinity_eV": 2.44}, "fit": "2 cells of ZrO₂(101) on 3 of Bi₂Te₂Se(0001), with [1-1-1] along [10-10], in 48.2 Å² and 129 atoms; the film is strained by +3.7% and +2.2% in the plane and −2.6% along its normal", "values": {"valence_offset_eV": -2.57, "conduction_offset_eV": 2.88, "work_of_separation_J_per_m2": 0.37, "shortest_distance_across_A": 2.99, "interface_dipole_eV": 0.15, "alignment": "straddling (type I), with the lower conduction edge in Bi₂Te₂Se and the higher valence edge in Bi₂Te₂Se"}, "standard_errors": {}, "definitions": {"valence_offset_eV": "The film's valence edge less the substrate's.", "conduction_offset_eV": "The film's conduction edge less the substrate's.", "work_of_separation_J_per_m2": "The energy to part the interface into two relaxed slabs, with the film still strained.", "shortest_distance_across_A": "The shortest distance between an atom of the substrate and one of the film.", "interface_dipole_eV": "How far joining raises the film's levels against the substrate's, from where a common vacuum level puts them."}, "search": ["the learned potential PET-MAD, with D3's dispersion, relaxed 32 placings, and has a work of separation of 0.40 J/m² for this one", "Bi₂Te₂Se ends, before relaxing and in one cell of its face, in Te, Bi at 1.8 Å", "ZrO₂ ends, before relaxing and in one cell of its face, in O₂, Zr₂ at 0.9 Å, O₂ at 1.6 Å, O₂ at 3.1 Å"], "other_endings": [], "bonding": "shortest distance across 2.99 Å (O–Te, the film's atom first); contacts within 1.17 times their covalent radii and 0.7 Å of both atoms' shortest: Zr–Te 2.1 per nm² at 3.42 Å", "structure": {"cell_A": [[0.0, 7.459, 0.0], [-6.459, -3.729, 0.0], [0.0, 0.0, 64.0]], "symbols": "Te Bi Se Bi Te Te Bi Se Bi Te Te Bi Se Bi Te Te Bi Se Bi Te Te Bi Se Bi Te Te Bi Se Bi Te Te Bi Se Bi Te Te Bi Se Bi Te Te Bi Se Bi Te O O Zr Zr O O O O Zr Zr O O O O Zr Zr O O O O Zr Zr O O O O Zr Zr O O O O Zr Zr O O O O Zr Zr O O O O Zr Zr O O O O Zr Zr O O O O Zr Zr O O O O Zr Zr O O O O Zr Zr O O O O Zr Zr O O O O Zr Zr O O", "substrate_atoms": 45, "positions_from_the_learned_potential_A": [[-4.3, 0.0, 7.4], [-2.15, 1.25, 9.16], [-4.3, 2.49, 11.01], [-0.0, 0.0, 12.84], [-2.15, 1.24, 14.6], [-4.31, 2.49, 17.71], [-0.0, 0.0, 19.47], [-2.15, 1.24, 21.31], [-4.31, 2.49, 23.16], [-2.15, 3.73, 24.92], [-2.15, 1.24, 28.02], [-4.31, 2.49, 29.78], [-4.27, 0.05, 31.61], [-2.17, 1.21, 33.51], [-4.36, 2.56, 35.24], [-6.45, 3.73, 7.4], [-4.3, -2.48, 9.16], [-6.45, -1.24, 11.01], [-2.15, 3.73, 12.84], [-4.31, -2.49, 14.6], [-6.46, -1.24, 17.71], [-2.15, 3.73, 19.47], [-4.31, -2.49, 21.31], [-0.0, 2.49, 23.16], [-4.31, -0.0, 24.92], [-4.31, -2.49, 28.02], [-0.0, 2.49, 29.78], [-0.09, 0.03, 31.61], [-4.28, 4.93, 33.44], [-6.37, -1.24, 35.11], [-2.14, 3.73, 7.4], [-6.45, 1.25, 9.16], [-2.15, -1.24, 11.01], [-4.31, 0.0, 12.84], [-0.0, 4.97, 14.6], [-2.15, -1.24, 17.71], [-4.31, 0.0, 19.47], [-0.0, 4.97, 21.31], [-2.15, -1.24, 23.16], [-0.0, -0.0, 24.92], [-6.46, 1.24, 28.02], [-2.15, -1.24, 29.78], [-2.11, 3.66, 31.63], [-0.0, 4.97, 33.44], [-2.18, 6.09, 35.22], [-3.21, -1.41, 56.6], [-3.08, 2.92, 56.27], [-1.75, 0.99, 55.59], [-5.2, 2.8, 55.76], [-3.84, 0.7, 55.09], [-4.5, 4.75, 54.77], [-5.27, 2.48, 53.74], [-2.01, 1.24, 53.39], [-4.09, 4.74, 52.77], [-4.02, 1.06, 52.89], [-2.92, -1.07, 52.27], [-3.35, 3.01, 51.95], [-4.08, 0.82, 50.83], [-4.34, -2.46, 50.52], [-3.13, 2.9, 49.91], [-3.14, -0.81, 50.01], [-5.16, 2.7, 49.41], [-2.19, 1.27, 49.08], [-3.04, -0.99, 47.95], [-3.29, 3.19, 47.64], [-2.08, 1.09, 47.03], [-5.32, 2.98, 47.13], [-4.12, 0.89, 46.53], [-1.14, -0.54, 46.2], [-5.22, 2.79, 45.07], [-2.25, 1.38, 44.76], [-4.27, 4.87, 44.15], [-4.28, 1.17, 44.25], [-3.07, -0.92, 43.65], [-3.33, 3.25, 43.32], [-4.17, 1.05, 42.2], [-1.26, -0.52, 41.91], [-3.42, 2.98, 41.27], [-3.29, -0.62, 41.34], [-5.42, 2.94, 40.78], [-2.24, 1.46, 40.56], [-2.71, -0.75, 39.36], [-3.54, 3.11, 39.03], [-2.25, 1.21, 38.47], [-5.66, 3.36, 38.52], [-4.13, 0.78, 37.72], [-0.84, 0.17, 37.42], [-6.44, -3.28, 56.6], [-6.31, 1.05, 56.27], [-4.98, -0.87, 55.59], [-1.97, 4.67, 55.76], [-0.61, 2.56, 55.09], [-1.27, 6.62, 54.77], [-2.04, 4.34, 53.74], [-5.24, -0.63, 53.39], [-0.86, 6.61, 52.77], [-0.79, 2.93, 52.89], [-6.15, -2.94, 52.27], [-0.12, 4.87, 51.95], [-0.85, 2.68, 50.83], [-1.11, -0.59, 50.52], [-6.35, 1.03, 49.91], [-6.37, -2.67, 50.01], [-1.93, 4.56, 49.41], [-5.42, -0.59, 49.08], [-6.27, -2.86, 47.95], [-0.06, 5.05, 47.64], [-5.31, -0.78, 47.03], [-2.09, 4.84, 47.13], [-0.89, 2.75, 46.53], [-4.37, -2.4, 46.2], [-1.99, 4.66, 45.07], [-5.48, -0.48, 44.76], [-1.04, 6.74, 44.15], [-1.05, 3.03, 44.25], [-6.3, -2.79, 43.65], [-0.1, 5.11, 43.32], [-0.74, 2.94, 42.2], [-4.47, -2.28, 41.85], [-0.08, 4.9, 41.24], [-0.11, 1.15, 41.46], [-2.11, 4.57, 40.69], [-5.27, -0.18, 40.31], [-6.34, -2.46, 39.47], [-0.25, 5.34, 38.94], [-5.49, -0.6, 38.35], [-2.35, 4.78, 38.6], [-1.16, 3.09, 37.97], [-4.36, -2.26, 37.82]], "relaxed_positions_A": [[-4.3, 0.0, 7.4], [-2.15, 1.25, 9.16], [-4.3, 2.49, 11.01], [0.0, 0.0, 12.84], [-2.15, 1.24, 14.6], [-4.31, 2.49, 17.71], [0.0, 0.0, 19.47], [-2.15, 1.24, 21.31], [-4.31, 2.49, 23.16], [-2.15, 3.73, 24.92], [-2.15, 1.24, 28.02], [-4.31, 2.49, 29.78], [-4.27, 0.05, 31.61], [-2.16, 1.22, 33.47], [-4.34, 2.56, 35.23], [-6.45, 3.73, 7.4], [-4.3, -2.48, 9.16], [-6.45, -1.24, 11.01], [-2.15, 3.73, 12.84], [-4.31, -2.49, 14.6], [-6.46, -1.24, 17.71], [-2.15, 3.73, 19.47], [-4.31, -2.49, 21.31], [0.0, 2.49, 23.16], [-4.31, 0.0, 24.92], [-4.31, -2.49, 28.02], [0.0, 2.49, 29.78], [-0.07, 0.01, 31.61], [-4.26, 4.95, 33.44], [-6.38, -1.24, 35.14], [-2.14, 3.73, 7.4], [-6.45, 1.25, 9.16], [-2.15, -1.24, 11.01], [-4.31, 0.0, 12.84], [0.0, 4.97, 14.6], [-2.15, -1.24, 17.71], [-4.31, 0.0, 19.47], [0.0, 4.97, 21.31], [-2.15, -1.24, 23.16], [0.0, 0.0, 24.92], [-6.46, 1.24, 28.02], [-2.15, -1.24, 29.78], [-2.11, 3.67, 31.63], [0.0, 4.97, 33.46], [-2.18, 6.13, 35.23], [-3.22, -1.41, 56.63], [-3.09, 2.92, 56.3], [-1.76, 0.99, 55.62], [-5.21, 2.8, 55.79], [-3.85, 0.7, 55.12], [-4.51, 4.75, 54.8], [-5.28, 2.48, 53.77], [-2.02, 1.24, 53.42], [-4.1, 4.74, 52.8], [-4.03, 1.06, 52.92], [-2.93, -1.08, 52.3], [-3.36, 3.01, 51.98], [-4.09, 0.82, 50.86], [-4.35, -2.46, 50.55], [-3.14, 2.9, 49.94], [-3.15, -0.81, 50.04], [-5.17, 2.7, 49.44], [-2.2, 1.27, 49.11], [-3.05, -0.99, 47.98], [-3.3, 3.19, 47.67], [-2.09, 1.09, 47.06], [-5.33, 2.98, 47.16], [-4.13, 0.89, 46.56], [-1.15, -0.54, 46.23], [-5.23, 2.79, 45.1], [-2.26, 1.38, 44.79], [-4.28, 4.87, 44.18], [-4.29, 1.17, 44.28], [-3.08, -0.92, 43.68], [-3.34, 3.25, 43.35], [-4.21, 1.05, 42.23], [-1.25, -0.52, 41.95], [-3.42, 2.99, 41.3], [-3.29, -0.62, 41.37], [-5.43, 2.94, 40.81], [-2.27, 1.45, 40.61], [-2.69, -0.75, 39.4], [-3.53, 3.11, 39.07], [-2.24, 1.2, 38.51], [-5.65, 3.37, 38.57], [-4.13, 0.78, 37.77], [-0.84, 0.14, 37.45], [-6.45, -3.28, 56.63], [-6.32, 1.05, 56.3], [-4.99, -0.87, 55.62], [-1.98, 4.67, 55.79], [-0.62, 2.56, 55.12], [-1.28, 6.61, 54.8], [-2.05, 4.34, 53.77], [-5.25, -0.63, 53.42], [-0.87, 6.61, 52.8], [-0.8, 2.93, 52.92], [-6.16, -2.94, 52.3], [-0.13, 4.87, 51.98], [-0.86, 2.68, 50.86], [-1.12, -0.6, 50.55], [-6.36, 1.03, 49.94], [-6.38, -2.67, 50.04], [-1.94, 4.56, 49.44], [-5.43, -0.59, 49.11], [-6.28, -2.86, 47.98], [-0.07, 5.05, 47.67], [-5.32, -0.78, 47.06], [-2.1, 4.84, 47.16], [-0.9, 2.75, 46.56], [-4.38, -2.4, 46.23], [-2.0, 4.66, 45.1], [-5.49, -0.48, 44.79], [-1.05, 6.74, 44.18], [-1.06, 3.03, 44.28], [-6.31, -2.79, 43.68], [-0.11, 5.11, 43.35], [-0.76, 2.94, 42.22], [-4.47, -2.28, 41.88], [-0.07, 4.9, 41.27], [-0.11, 1.15, 41.49], [-2.11, 4.58, 40.73], [-5.28, -0.2, 40.34], [-6.39, -2.46, 39.49], [-0.24, 5.32, 38.97], [-5.5, -0.58, 38.38], [-2.35, 4.78, 38.63], [-1.17, 3.09, 37.99], [-4.37, -2.26, 37.88]], "largest_force_eV_per_A": 0.048}, "notes_on_the_results": {"warnings": ["Spin–orbit coupling may close or invert Bi₂Te₂Se's gap, so its edges may be out by a few tenths of an eV.", "The comparison with measurements had no search of the whole zone, and took every spin–orbit shift from r²SCAN, so it doesn't test how the edges of Bi₂Te₂Se are found here."]}, "run_times": ["structure search with the learned potential PET-MAD and D3 (129 atoms): 371 s on 16 vCPUs (AMD EPYC).", "r²SCAN+rVV10 potentials and edges of a bulk crystal in our DFT code, 2 runs (5 to 6 atoms): 4 to 8 s each on 16 vCPUs (AMD EPYC).", "HSE06 band edges of a bulk crystal in our DFT code, 2 runs (5 to 6 atoms): 6 to 10 s each on 16 vCPUs (AMD EPYC).", "r²SCAN+rVV10 relaxation of a slab in our DFT code, 3 runs (45 to 129 atoms): 85 to 951 s each on 16 vCPUs (Intel Xeon).", "r²SCAN+rVV10 single point of a slab in our DFT code, 3 runs (45 to 129 atoms): 42 to 221 s each on 16 vCPUs (AMD EPYC, Intel Xeon).", "HSE06 band edges of Bi₂Te₂Se, at listed points and over the zone, in our DFT code (5 atoms): 17 s on 16 vCPUs (Intel Xeon).", "HSE06 band edges of Bi₂Te₂Se over the zone, without and with spin–orbit coupling, each started from r²SCAN, in our DFT code (5 atoms): 172 s on 16 vCPUs (Intel Xeon).", "HSE06 band edges of ZrO₂, at listed points and over the zone, in our DFT code (6 atoms): 6 s on 16 vCPUs (Intel Xeon)."]}